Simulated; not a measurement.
{"material": "P3₁21 BiPO₄(10-10) on R-3m RbSmO₂(0001)", "family": "junctions of semiconductors and insulators", "design": {"substrate": "RbSmO2", "film": "BiPO4", "fit": 1}, "method": "Our DFT code. r²SCAN+rVV10 with PAW at 480 eV and a dipole correction, on two stoichiometric slabs that meet at one interface, in vacuum. A metal's slab is about 12 Å thick, and another's about 18 to 22 Å, or less in the densest crystals. The learned potential PET-MAD, with D3, thins the strained film, relaxes each slab's far face, and searches the placings of a few stored endings. It moves a magnetic metal, and some other magnets, only as a whole, and those thin as a usual metal does. For up to three pairs of endings, DFT then relaxes up to 6 Å on each side of the interface, with the rest of the film rigid, and the same atoms of each slab alone. The values are those of the pair with the highest work of separation less the cost of its two cuts, which is the potential's less what the bare slabs gain in DFT. Band edges are the unstrained bulk crystals' in HSE06, plus spin–orbit shifts from r²SCAN in VASP where an element is as heavy as Cu (in a magnet, only with Se, Br, Te or I). They are lined up by the atoms' potentials in each slab's middle, and followed to the interface along any field there. Where a metal's carriers enter r²SCAN's own bands, they are read just behind the relaxed atoms. The crystals were relaxed once beforehand in VASP's r²SCAN+rVV10, and PET-MAD ranked their faces.", "check_against_measurements": {"summary": "The valence offsets were compared with published measurements on 103 pairs, whatever face was measured, and the conduction offsets on 40, many of them derived from measured gaps. They were 0.91 and 0.93 eV off (root mean square). Half of the valence offsets were within 0.38 eV, but 19 missed by over 1 eV, and the worst by 3.9 eV. Sorted afterwards, those with a face that is said to be made neutral by a partly filled plane, or with a warning of a field, did no better than predicting no change, and those with a gap of over 6 eV were about 1.2 eV off. The work and the dipole are unchecked. About a fifth of the library was added after this comparison: most of its magnets, ordered alloys and semimetals, every crystal of over 24 atoms, and those with Pr, Nd or a noble gas.", "properties": {"valence offset": {"bar": "missed, with a mean error in a change of 0.92 eV, against a bar of 0.35 and 1.76 for predicting no change", "least_change_taken_as_resolved": "0.95 eV"}, "conduction offset": {"bar": "missed, with a mean error in a change of 0.70 eV, against a bar of 0.35 and 1.42 for predicting no change", "least_change_taken_as_resolved": "0.95 eV"}}}, "known_limit": "Where our DFT code holds a lanthanide's 4f shell in the core, it uses pslibrary's PAW files with an added f projector. That projector was set by agreement with VASP, so a repeat in VASP isn't wholly independent.", "no_result": "In the learned potential PET-MAD the two crystals' atoms mix at once, so the search found no abrupt interface.", "run_times": ["HSE06 band edges of a bulk crystal in our DFT code (4 atoms): 40 s on 16 vCPUs (AMD EPYC).", "HSE06 band edges of a bulk crystal in our DFT code (18 atoms): 23 s on 16 vCPUs (AMD EPYC).", "r²SCAN+rVV10 potentials and edges of a bulk crystal in our DFT code, 2 runs (4 to 18 atoms): 6 to 7 s each on 16 vCPUs (AMD EPYC, Intel Xeon)."]}